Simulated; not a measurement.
{"formula": "Ba4As2S", "space_group": "I-42d", "property": "infrared spectrum", "method": {"name": "r²SCAN+rVV10, from the harmonic vibrations at Γ and the Born charges, with the response to a field in r²SCAN", "program": "dft", "known_error": "In our tests of r²SCAN on 200 measured infrared and Raman lines of 41 crystals, half of the frequencies were within 1.6% and nine in ten within 7%, soft ones worst, but no intensity was compared with a measurement."}, "notes": ["By symmetry, the optical modes are 4A1 + 5B1, seen in Raman spectra alone; 5B2 + 10E, seen in both Raman and infrared spectra; and 5A2, seen in neither.", "Only a few kinds of bond are examined in naming a mode's motion, so it may also stretch others.", "The lines are at their harmonic, transverse frequencies. Stability away from Γ wasn't calculated. Intensities are areas, averaged over directions and for a mole of the formula as it's written. A relative one has the largest as 100, and is null where symmetry forbids the line. Brackets give the direction of the field that is absorbed. Only the main shares of the kinetic energy are given.", "The remaining notes are on the crystal's structure and ground state.", "The gap in r²SCAN+rVV10 is typically 20 to 30% too narrow, by our tests."], "caution": "Some of these results are doubtful; see the notes after them.", "values": {"infrared_active_lines": 15, "strongest_line_cm-1": 99, "its_intensity_km_per_mol": 535, "total_intensity_km_per_mol": 2340, "highest_polar_longitudinal_frequency_cm-1": 207, "lines": [{"frequency_cm-1": 47, "symmetry": "E (⊥ c)", "relative_intensity": 0, "raman_active": true, "kinetic_energy": "Ba 93%"}, {"frequency_cm-1": 50, "symmetry": "B2 (∥ c)", "relative_intensity": 1, "raman_active": true, "kinetic_energy": "Ba 90%"}, {"frequency_cm-1": 51, "symmetry": "A2", "relative_intensity": null, "raman_active": false, "kinetic_energy": "Ba 89%"}, {"frequency_cm-1": 52, "symmetry": "E (⊥ c)", "relative_intensity": 3, "raman_active": true, "kinetic_energy": "Ba 94%"}, {"frequency_cm-1": 66, "symmetry": "B2 (∥ c)", "relative_intensity": 16, "raman_active": true, "kinetic_energy": "Ba 78%, S 15%", "motion": "stretches Ba–S"}, {"frequency_cm-1": 67, "symmetry": "A1", "relative_intensity": null, "raman_active": true, "kinetic_energy": "Ba 99%"}, {"frequency_cm-1": 77, "symmetry": "B1", "relative_intensity": null, "raman_active": true, "kinetic_energy": "Ba 70%, S 18%", "motion": "stretches Ba–S and Ba–As"}, {"frequency_cm-1": 78, "symmetry": "E (⊥ c)", "relative_intensity": 26, "raman_active": true, "kinetic_energy": "Ba 82%, As 17%"}, {"frequency_cm-1": 82, "symmetry": "A2", "relative_intensity": null, "raman_active": false, "kinetic_energy": "Ba 92%"}, {"frequency_cm-1": 82, "symmetry": "E (⊥ c)", "relative_intensity": 5, "raman_active": true, "kinetic_energy": "Ba 88%"}, {"frequency_cm-1": 84, "symmetry": "A1", "relative_intensity": null, "raman_active": true, "kinetic_energy": "As 55%, Ba 45%", "motion": "stretches Ba–As"}, {"frequency_cm-1": 89, "symmetry": "B1", "relative_intensity": null, "raman_active": true, "kinetic_energy": "Ba 80%, S 16%", "motion": "stretches Ba–S"}, {"frequency_cm-1": 99, "symmetry": "B2 (∥ c)", "relative_intensity": 97, "raman_active": true, "kinetic_energy": "S 52%, Ba 36%", "motion": "stretches Ba–S"}, {"frequency_cm-1": 99, "symmetry": "A1", "relative_intensity": null, "raman_active": true, "kinetic_energy": "Ba 56%, As 44%"}, {"frequency_cm-1": 99, "symmetry": "E (⊥ c)", "relative_intensity": 100, "raman_active": true, "kinetic_energy": "As 55%, Ba 42%", "motion": "stretches Ba–As"}, {"frequency_cm-1": 103, "symmetry": "B1", "relative_intensity": null, "raman_active": true, "kinetic_energy": "As 79%, Ba 21%", "motion": "stretches Ba–As"}, {"frequency_cm-1": 109, "symmetry": "A2", "relative_intensity": null, "raman_active": false, "kinetic_energy": "Ba 91%"}, {"frequency_cm-1": 115, "symmetry": "B1", "relative_intensity": null, "raman_active": true, "kinetic_energy": "Ba 77%, S 20%", "motion": "stretches Ba–S and Ba–As"}, {"frequency_cm-1": 116, "symmetry": "E (⊥ c)", "relative_intensity": 0, "raman_active": true, "kinetic_energy": "Ba 92%"}, {"frequency_cm-1": 116, "symmetry": "A1", "relative_intensity": null, "raman_active": true, "kinetic_energy": "Ba 100%"}, {"frequency_cm-1": 128, "symmetry": "B1", "relative_intensity": null, "raman_active": true, "kinetic_energy": "Ba 51%, S 46%", "motion": "stretches Ba–S"}, {"frequency_cm-1": 130, "symmetry": "B2 (∥ c)", "relative_intensity": 31, "raman_active": true, "kinetic_energy": "As 84%, Ba 16%", "motion": "stretches Ba–As"}, {"frequency_cm-1": 133, "symmetry": "E (⊥ c)", "relative_intensity": 71, "raman_active": true, "kinetic_energy": "As 74%, Ba 21%", "motion": "stretches Ba–As"}, {"frequency_cm-1": 135, "symmetry": "A2", "relative_intensity": null, "raman_active": false, "kinetic_energy": "As 83%, Ba 17%", "motion": "stretches Ba–As"}, {"frequency_cm-1": 144, "symmetry": "E (⊥ c)", "relative_intensity": 0, "raman_active": true, "kinetic_energy": "As 86%", "motion": "stretches Ba–As"}, {"frequency_cm-1": 146, "symmetry": "A2", "relative_intensity": null, "raman_active": false, "kinetic_energy": "As 89%", "motion": "stretches Ba–As"}, {"frequency_cm-1": 156, "symmetry": "B2 (∥ c)", "relative_intensity": 6, "raman_active": true, "kinetic_energy": "As 68%, S 27%", "motion": "stretches Ba–As"}, {"frequency_cm-1": 171, "symmetry": "E (⊥ c)", "relative_intensity": 71, "raman_active": true, "kinetic_energy": "S 88%", "motion": "stretches Ba–S"}, {"frequency_cm-1": 179, "symmetry": "E (⊥ c)", "relative_intensity": 9, "raman_active": true, "kinetic_energy": "S 92%", "motion": "stretches Ba–S"}]}, "structure": {"cell": {"a": 9.819, "c": 9.806}, "sites": [["Ba", "16e", 0.0692, 0.1837, 0.3083], ["As", "8d", 0.3729, 0.25, 0.125], ["S", "4a", 0, 0, 0]], "relaxed_in": "r²SCAN+rVV10", "starting_structure": "a guess, made by putting other elements into another crystal's structure, and relaxing or resizing it with learned potentials"}, "ground_state": {"method": "r²SCAN+rVV10", "program": "dft", "energy_above_hull_meV_per_atom": 0, "magnetic_order": "none"}, "notes_on_the_results": {"notes": ["The second strongest line, at 99 cm⁻¹, is 97% as strong as the strongest, so a small error could make them change places.", "The Born charges, as means over directions and each element's atoms, are 2.51 for Ba, −3.51 for As and −3.02 for S."]}, "run_times": {"this_property": ["r²SCAN+rVV10 finite-difference Γ-point phonons with their ground state (14 atoms, 4×4×4 k-mesh): 1.8 min on 16 vCPUs (AMD EPYC).", "r²SCAN DFPT permittivity and Born charges with their ground state (14 atoms, 4×4×4 k-mesh, further k-points of its own for the field's response): 33 s on 16 vCPUs (AMD EPYC).", "Together these used 38 vCPU-minutes."]}}